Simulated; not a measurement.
{"formula": "RaCuAs", "space_group": "P6_3/mmc", "property": "band gap", "method": {"name": "HSE06, without phonons or spin–orbit coupling, but for the values that name the coupling", "program": "dft", "known_error": "In our tests on 80 compounds of Cu or Ag, HSE06 missed the measured gap by 0.35 eV on average, and was usually too narrow."}, "notes": ["The change that spin–orbit coupling makes to the gap is from HSE06 made self-consistent with it.", "The remaining notes are on the crystal's structure and ground state.", "Nearly all the compounds of Ra from which the hull is built are copies of like elements' compounds, so a missing competing phase is likelier than usual."], "structure": {"cell": {"a": 4.366, "c": 9.55}, "sites": [["Ra", "2a", 0, 0, 0], ["Cu", "2c", "1/3", "2/3", 0.25], ["As", "2d", "1/3", "2/3", 0.75]], "relaxed_in": "r²SCAN+rVV10", "starting_structure": "a guess, made by putting other elements into another crystal's structure, with its cell estimated from like compounds, by learned potentials and a fit to DFT's volumes"}, "values": {"band_gap_eV": 0.15, "gap_type": "indirect", "valence_top_at": "Γ", "conduction_bottom_at": "M", "least_direct_gap_eV": 0.45, "least_direct_gap_at": "Γ", "band_gap_with_spin_orbit_eV": 0.1, "least_direct_gap_with_spin_orbit_eV": 0.39}, "ground_state": {"method": "r²SCAN+rVV10", "program": "dft", "energy_above_hull_meV_per_atom": 0, "band_gap_eV": 0.0, "band_gap_with_spin_orbit_eV": 0.0, "magnetic_order": "none"}, "run_times": {"this_property": ["HSE06 single point with band energies, 2 runs (6 atoms, 108 k-points): 26 s (bands at 1 k-point) and 32 s (bands at 3 k-points) on 16 vCPUs (Intel Xeon).", "HSE06+SOC single point (6 atoms, 108 k-points): 92 min on 32 vCPUs (Intel Xeon).", "HSE06+SOC single point with band energies, 2 runs (6 atoms, 108 k-points, bands at 3 k-points): 59 to 77 min each on 32 vCPUs (Intel Xeon).", "Together these used 122 vCPU-hours."]}}